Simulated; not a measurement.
{"material": "Fm-3m Rh(110) on P2₁/c ZnAs₂(100)", "family": "metals on semiconductors and insulators", "design": {"substrate": "ZnAs2", "film": "Rh", "fit": 1}, "method": "One abrupt interface between two stoichiometric slabs in vacuum, at 0 K, with the film strained to the substrate. Indices are on the axes of each space group's standard setting. Each crystal was relaxed beforehand in r²SCAN+rVV10 in VASP. The learned potential PET-MAD ranked its faces and endings, and with D3 chose the arrangement, and but for magnetic metals and some other magnets set the film's thinning and inner displacements and each slab's far face, which DFT holds as they are. r²SCAN+rVV10 in our DFT code (PAW, 480 eV, dipole correction) relaxed up to 6 Å on each side of the interface, and the same atoms of each slab alone, for up to three pairs of endings. The values are those of the pair with the highest work of separation less the cost of its two cuts, which is the potential's less what the bare slabs gain in DFT. Band edges are those of the unstrained bulk crystals in HSE06, plus any spin–orbit shift from r²SCAN in VASP, lined up by the atoms' potentials in each slab's middle, and followed to the interface along any field there.", "check_against_measurements": {"summary": "The barriers were compared with published measurements on 249 pairs, whatever face was measured and with a pair's two barriers related by its measured gap, and were 0.45 eV off for electrons and 0.53 for holes (root mean square), with the largest misses on wide gaps. Their differences between two substrates under one metal beat predicting none, though for electrons only narrowly without the gaps of over 5 eV, but those between two metals on one substrate didn't: they were 0.44 eV off against 0.38, though 70% of those measured at 0.2 eV or more had the right sign. The works were compared with those of 62 pairs, mostly from liquid drops on ceramics or glass and then raised by 28% (the median by which the solid metals' calculated surface energies exceed their liquids' measured surface tensions), and were 0.76 J/m² too high on average, most of all on nitrides, SiC and diamond, and their differences were worse than predicting none (1.04 against 0.54 J/m²). The dipole is unchecked. Where two metals' barriers were calculated to differ by 0.65 eV or more, the measured difference was typically a third of that, so a ranking of metals is the calculation's, and may not hold in real contacts. The 25 electron barriers that were calculated at 0.6 eV or less, with 1.5 eV or more for holes, were 0.5 eV too low on average. About a fifth of the library was added after this comparison: most of its magnets, ordered alloys and semimetals, every crystal of over 24 atoms, and those with Pr, Nd or a noble gas. Eleven electron barriers with those metals, seven of them Cr's, were then 0.77 eV off, or 0.43 without Cr on BN, which was 2.2 eV too low. Three more were stopped unfinished.", "properties": {"electron barrier": {"bar": "missed, with an error in a change of substrate of 0.63 eV, against a bar of 0.40 and 1.31 for predicting no change", "least_change_taken_as_resolved": "0.65 eV"}, "hole barrier": {"bar": "missed, with an error in a change of substrate of 0.80 eV, against a bar of 0.40 and 1.71 for predicting no change", "least_change_taken_as_resolved": "0.8 eV"}}, "failed": {"a barrier's change between two metals on one substrate": "an error of 0.44 eV, against a bar of 0.40 and 0.38 for predicting no change", "work of separation": "an error in a change of 1.04 J/m², against a bar of 0.45 and 0.54 for predicting no change"}}, "known_limit": "Against measurements of liquid metals on crystals with a gap, this method's works of separation did worse than predicting no change. They are those of ideal, clean faces, and can be many times the measured ones, above all on diamond, SiC and nitrides.", "warnings": ["Nothing tests how far the two crystals would react in time, or whether this interface could be grown. Other faces, endings or oxygen contents can give very different values."], "caution": "Some of these results are doubtful; see the notes after them.", "substrate": {"formula": "ZnAs2", "space_group": "P2_1/c", "lattice_lengths_A": [9.262, 7.651, 7.978], "face": "(100)", "cells_in_the_ending": 1, "outer_planes_before_relaxing": "Zn₂As₂, As₄ at 1.3 Å, Zn₂As₂ at 2.8 Å", "on_the_relaxed_bare_face": "each element's outermost atom lies at a depth of 0.0 Å for As and 0.5 Å for Zn", "hse06_gap_eV": 0.88, "r2scan_rvv10_gap_without_spin_orbit_coupling_eV": 0.49, "spin_orbit_coupling_included": true, "bare_ionisation_energy_eV": 4.61, "bare_electron_affinity_eV": 3.73}, "film": {"formula": "Rh", "space_group": "Fm-3m", "lattice_lengths_A": [3.795, 3.795, 3.795], "face": "(110)", "cells_in_the_ending": 1, "outer_planes_before_relaxing": "Rh, Rh at 1.3 Å, Rh at 2.7 Å", "note": "The lattice lengths are the unstrained crystal's, and the bare levels the strained film's.", "bare_work_function_eV": 4.58}, "fit": "6 cells of Rh(110) on 1 of ZnAs₂(100), with [001] along [010], in 61.0 Å² and 126 atoms; the film is strained by +0.8% and −0.9% in the plane and +0.1% along its normal", "values": {"electron_barrier_eV": 0.46, "hole_barrier_eV": 0.42, "work_of_separation_J_per_m2": 3.17, "shortest_distance_across_A": 2.41, "interface_dipole_eV": 0.39}, "standard_errors": {}, "definitions": {"electron_barrier_eV": "The substrate's conduction edge less the Fermi level.", "hole_barrier_eV": "The Fermi level less the substrate's valence edge.", "work_of_separation_J_per_m2": "The energy to part the interface into two relaxed slabs, with the film still strained.", "shortest_distance_across_A": "The shortest distance between an atom of the substrate and one of the film.", "interface_dipole_eV": "How far joining raises the film's levels against the substrate's, from where a common vacuum level puts them."}, "search": ["the learned potential PET-MAD, with D3's dispersion, relaxed 32 placings, and has a work of separation of 3.10 J/m² for this one", "ZnAs₂ ends, before relaxing and in one cell of its face, in Zn₂As₂, As₄ at 1.3 Å, Zn₂As₂ at 2.8 Å"], "other_endings": [], "bonding": "shortest distance across 2.41 Å (Rh–As, the film's atom first); contacts within 1.17 times their covalent radii and 0.7 Å of both atoms' shortest: Rh–As 26.2 per nm² at 2.41–2.64 Å, Rh–Zn 16.4 per nm² at 2.47–2.84 Å", "structure": {"cell_A": [[7.651, 0.0, 0.0], [0.0, 7.978, 0.0], [0.0, 0.0, 50.4]], "symbols": "Zn Zn As As As As As As Zn Zn As As As As Zn Zn As As As As As As Zn Zn Zn Zn As As As As As As Zn Zn As As As As Zn Zn As As As As As As Zn Zn Zn Zn As As As As As As Zn Zn As As As As Zn Zn As As As As As As Zn Zn Rh Rh Rh Rh Rh Rh Rh Rh Rh Rh Rh Rh Rh Rh Rh Rh Rh Rh Rh Rh Rh Rh Rh Rh Rh Rh Rh Rh Rh Rh Rh Rh Rh Rh Rh Rh Rh Rh Rh Rh Rh Rh Rh Rh Rh Rh Rh Rh Rh Rh Rh Rh Rh Rh", "substrate_atoms": 72, "positions_from_the_learned_potential_A": [[4.9, 4.98, 7.34], [6.58, 0.99, 7.33], [4.22, 0.97, 6.79], [7.25, 4.96, 6.79], [3.85, 2.94, 8.21], [7.62, 6.94, 8.21], [3.89, 7.01, 8.27], [7.59, 3.02, 8.27], [1.9, 6.97, 9.68], [1.92, 2.98, 9.68], [5.69, 3.0, 9.83], [5.79, 6.99, 9.83], [1.95, 4.98, 11.01], [1.87, 0.99, 11.01], [5.75, 1.01, 11.18], [5.72, 4.99, 11.18], [3.74, 1.01, 12.57], [0.09, 5.0, 12.57], [3.77, 4.97, 12.61], [0.06, 0.98, 12.61], [3.25, 6.99, 13.9], [0.57, 3.0, 13.9], [3.05, 2.98, 13.93], [0.77, 6.97, 13.93], [4.6, 6.98, 15.94], [6.88, 2.99, 15.94], [4.4, 2.98, 15.97], [7.08, 6.96, 15.97], [3.88, 4.99, 17.26], [7.59, 1.01, 17.26], [3.91, 0.97, 17.3], [7.57, 4.96, 17.3], [1.91, 0.99, 18.72], [1.92, 4.98, 18.72], [5.7, 4.98, 18.85], [5.77, 0.99, 18.85], [1.95, 6.98, 20.07], [1.88, 2.99, 20.07], [5.74, 2.99, 20.19], [5.73, 6.98, 20.19], [3.74, 3.01, 21.62], [0.09, 7.0, 21.62], [3.77, 6.97, 21.66], [0.06, 2.98, 21.66], [3.25, 1.01, 22.95], [0.57, 5.0, 22.95], [3.05, 4.98, 22.98], [0.77, 0.99, 22.98], [4.6, 1.0, 24.98], [6.88, 4.99, 24.98], [4.4, 4.97, 25.01], [7.08, 0.98, 25.01], [3.88, 6.99, 26.3], [7.59, 3.0, 26.3], [3.91, 2.97, 26.34], [7.57, 6.96, 26.34], [1.92, 2.93, 27.82], [1.89, 7.15, 27.79], [5.72, 7.08, 27.88], [5.75, 2.96, 27.88], [1.76, 1.0, 29.42], [2.08, 5.07, 28.98], [5.97, 5.03, 28.99], [5.56, 1.04, 29.33], [4.02, 4.92, 30.46], [7.38, 0.92, 30.96], [3.68, 0.88, 30.96], [0.21, 4.48, 30.38], [5.41, 3.32, 32.0], [1.57, 6.34, 32.0], [5.41, 6.51, 31.79], [1.62, 3.11, 31.8], [3.49, 4.86, 43.61], [5.4, 6.19, 42.41], [3.48, 7.52, 41.05], [5.39, 6.19, 39.68], [3.48, 4.86, 38.39], [5.4, 6.19, 37.04], [3.48, 4.86, 35.65], [5.4, 6.21, 34.37], [3.42, 4.86, 32.81], [7.31, 4.86, 43.61], [1.57, 6.19, 42.41], [7.31, 7.52, 41.05], [1.57, 6.19, 39.68], [7.31, 4.86, 38.39], [1.57, 6.19, 37.09], [7.31, 4.86, 35.66], [1.57, 6.18, 34.42], [7.28, 4.87, 32.78], [3.49, 7.52, 43.61], [5.4, 0.87, 42.41], [3.48, 2.2, 41.05], [5.39, 0.87, 39.68], [3.48, 7.52, 38.39], [5.39, 0.87, 37.04], [3.49, 7.52, 35.67], [5.4, 0.85, 34.41], [3.45, 7.54, 32.97], [7.31, 7.52, 43.61], [1.57, 0.87, 42.41], [7.31, 2.2, 41.05], [1.57, 0.87, 39.68], [7.31, 7.52, 38.39], [1.57, 0.87, 37.04], [7.31, 7.51, 35.68], [1.57, 0.89, 34.4], [7.36, 7.54, 32.93], [3.49, 2.2, 43.61], [5.4, 3.53, 42.41], [3.48, 4.86, 41.05], [5.39, 3.53, 39.68], [3.48, 2.2, 38.39], [5.39, 3.53, 37.08], [3.48, 2.21, 35.68], [5.4, 3.55, 34.42], [3.54, 2.17, 32.99], [7.31, 2.2, 43.61], [1.57, 3.53, 42.41], [7.31, 4.86, 41.05], [1.57, 3.53, 39.68], [7.31, 2.2, 38.39], [1.57, 3.54, 37.04], [7.31, 2.2, 35.69], [1.57, 3.51, 34.38], [7.29, 2.18, 33.02]], "relaxed_positions_A": [[4.9, 4.98, 7.34], [6.58, 0.99, 7.33], [4.22, 0.97, 6.79], [7.25, 4.96, 6.79], [3.85, 2.94, 8.21], [7.62, 6.94, 8.21], [3.89, 7.01, 8.27], [7.59, 3.02, 8.27], [1.9, 6.97, 9.68], [1.92, 2.98, 9.68], [5.69, 3.0, 9.83], [5.79, 6.99, 9.83], [1.95, 4.98, 11.01], [1.87, 0.99, 11.01], [5.75, 1.01, 11.18], [5.72, 4.99, 11.18], [3.74, 1.01, 12.57], [0.09, 5.0, 12.57], [3.77, 4.97, 12.61], [0.06, 0.98, 12.61], [3.25, 6.99, 13.9], [0.57, 3.0, 13.9], [3.05, 2.98, 13.93], [0.77, 6.97, 13.93], [4.6, 6.98, 15.94], [6.88, 2.99, 15.94], [4.4, 2.98, 15.97], [7.08, 6.96, 15.97], [3.88, 4.99, 17.26], [7.59, 1.01, 17.26], [3.91, 0.97, 17.3], [7.57, 4.96, 17.3], [1.91, 0.99, 18.72], [1.92, 4.98, 18.72], [5.7, 4.98, 18.85], [5.77, 0.99, 18.85], [1.95, 6.98, 20.07], [1.88, 2.99, 20.07], [5.74, 2.99, 20.19], [5.73, 6.98, 20.19], [3.74, 3.01, 21.62], [0.09, 7.0, 21.62], [3.77, 6.97, 21.66], [0.06, 2.98, 21.66], [3.25, 1.01, 22.95], [0.57, 5.0, 22.95], [3.05, 4.98, 22.98], [0.77, 0.99, 22.98], [4.6, 1.0, 24.98], [6.88, 4.99, 24.98], [4.4, 4.97, 25.01], [7.08, 0.98, 25.01], [3.88, 6.99, 26.3], [7.59, 3.0, 26.3], [3.91, 2.97, 26.34], [7.57, 6.96, 26.34], [1.91, 2.9, 27.84], [1.89, 7.17, 27.78], [5.71, 7.07, 27.88], [5.75, 2.95, 27.87], [1.76, 0.98, 29.46], [2.05, 5.07, 28.98], [5.93, 5.02, 29.01], [5.55, 1.04, 29.35], [3.97, 4.89, 30.47], [7.37, 0.91, 30.99], [3.68, 0.9, 30.99], [0.19, 4.52, 30.4], [5.43, 3.32, 32.06], [1.57, 6.39, 32.05], [5.44, 6.5, 31.8], [1.63, 3.11, 31.82], [3.51, 4.85, 43.66], [5.42, 6.18, 42.46], [3.51, 7.52, 41.1], [5.42, 6.18, 39.73], [3.5, 4.86, 38.44], [5.42, 6.18, 37.09], [3.5, 4.86, 35.7], [5.42, 6.2, 34.4], [3.44, 4.86, 32.85], [7.33, 4.85, 43.66], [1.59, 6.18, 42.46], [7.33, 7.52, 41.1], [1.59, 6.18, 39.73], [7.33, 4.86, 38.44], [1.59, 6.18, 37.12], [7.33, 4.86, 35.72], [1.59, 6.18, 34.46], [7.31, 4.86, 32.86], [3.51, 7.51, 43.66], [5.42, 0.86, 42.46], [3.51, 2.2, 41.1], [5.42, 0.87, 39.73], [3.5, 7.51, 38.44], [5.41, 0.86, 37.09], [3.51, 7.5, 35.73], [5.41, 0.85, 34.45], [3.48, 7.56, 33.03], [7.33, 7.51, 43.66], [1.59, 0.86, 42.46], [7.33, 2.2, 41.1], [1.59, 0.87, 39.73], [7.33, 7.51, 38.44], [1.59, 0.87, 37.09], [7.33, 7.51, 35.73], [1.59, 0.88, 34.44], [7.35, 7.56, 33.01], [3.51, 2.19, 43.66], [5.42, 3.52, 42.46], [3.51, 4.86, 41.1], [5.42, 3.53, 39.73], [3.5, 2.2, 38.44], [5.41, 3.53, 37.12], [3.5, 2.2, 35.73], [5.43, 3.54, 34.47], [3.55, 2.16, 33.05], [7.33, 2.19, 43.66], [1.59, 3.52, 42.46], [7.33, 4.86, 41.1], [1.59, 3.53, 39.73], [7.33, 2.2, 38.44], [1.59, 3.53, 37.09], [7.34, 2.2, 35.74], [1.59, 3.52, 34.41], [7.31, 2.16, 33.08]], "largest_force_eV_per_A": 0.017}, "notes_on_the_results": {"warnings": ["The joined cell has rearranged, moving an atom of Zn in ZnAs₂ by 2.4 Å, and another search could end elsewhere.", "The crystals have begun to react or mix, and the values include that. These atoms have lost at least half of their shortest bonds to their own crystal, and are bonded to the other: 1 As of ZnAs₂ (from As to Rh)."]}, "run_times": ["structure search with the learned potential PET-MAD and D3 (126 atoms): 329 s on 16 vCPUs (AMD EPYC).", "r²SCAN+rVV10 potentials and edges of a bulk crystal in our DFT code (24 atoms): 14 s on 16 vCPUs (AMD EPYC).", "HSE06 band edges of a bulk crystal in our DFT code (24 atoms): 10 s on 60 vCPUs (AMD EPYC).", "r²SCAN+rVV10 relaxation of a slab in our DFT code, 3 runs (54 to 126 atoms): 35 to 609 s each on 16 vCPUs (AMD EPYC, Intel Xeon).", "r²SCAN+rVV10 single point of a slab in our DFT code, 3 runs (54 to 126 atoms): 43 to 541 s each on 16 vCPUs (Intel Xeon)."]}